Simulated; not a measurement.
{"series": "Local modes of N_O–S_O in wurtzite ZnO, by charge", "what_changes": "the charge", "about": "These values are gathered from the members' own records, and the series may have further members that aren't given here. A pair of members is compared in the methods that have both. The methods disagree on it if two put it in opposite orders, each by more than any stated margin, and it's otherwise too close to tell if one is within that margin. Signs are counted likewise. A percentage is null where the mean size is within the margin. Agreement between methods doesn't show that they're right.", "quantities": [{"quantity": "the harmonic wavenumber of the highest local vibrational mode of the defect's light atoms and their neighbours, in cm⁻¹", "methods_and_checks": ["Plane-wave PAW DFT in VASP, by finite displacements, in cells of 64 to 224 sites. Each method relaxes the defect itself, on one fixed lattice. A mode counts as local only outside the host's phonon bands, so a defect with none may still vibrate faster than one whose mode lies in a gap between them. Another method's value is for the mode that is highest in r²SCAN, though it may not be that method's own highest. It's r²SCAN's value times their ratio, which may be from a smaller cell or fewer k-points. A small v is a vacancy. For modes of heavier atoms, r²SCAN passed a check against 45 measured lines in semiconductors, with none in an oxide. It found no mode for one. Its harmonic values of the rest were 2.0% off on average and 9% at worst, and its changes between defects in one host were 8% off, with the right sign in 269 of the 270 that were over 3%. HSE06 was about 2% off, and PBEsol and RPBE 3 to 4% too low."], "members": [{"member": "-1", "note": "In r²SCAN it lies 14% above the host's phonon bands. The light atom with the largest share is N (86%), which is nearest to Zn at 1.90 Å and Zn at 1.90 Å.", "r²SCAN": 668.0, "HSE06": 679.0, "PBEsol": 651.0, "RPBE": 664.0}, {"member": "+2", "note": "In r²SCAN it lies 24% above the host's phonon bands. The light atom with the largest share is N (71%), which is nearest to S at 1.70 Å and Zn at 2.02 Å.", "r²SCAN": 723.0, "HSE06": 816.0, "PBEsol": 711.0}], "agreement": {"margin": 10.0, "all methods": {"on_each_member's_sign": {"agree": 2, "disagree": 0}, "on_each_pair's_order": {"agree": 1, "disagree": 0}}, "HSE06 against r²SCAN": {"on_each_member's_sign": {"agree": 2, "disagree": 0}, "on_each_pair's_order": {"agree": 1, "disagree": 0}, "mean_difference": 52.0, "mean_absolute_difference_as_percent_of_the_mean_size": 7.5, "mean_absolute_difference_in_changes_between_members_as_percent_of_their_mean_size": 149.1}, "PBEsol against r²SCAN": {"on_each_member's_sign": {"agree": 2, "disagree": 0}, "on_each_pair's_order": {"agree": 1, "disagree": 0}, "mean_difference": -14.5, "mean_absolute_difference_as_percent_of_the_mean_size": 2.1, "mean_absolute_difference_in_changes_between_members_as_percent_of_their_mean_size": 9.1}}}]}